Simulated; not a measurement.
{"formula": "BaMnPoO6", "space_group": "P312", "property": "effective masses", "method": {"name": "r²SCAN without spin–orbit coupling or phonons, as the bare bands' conductivity masses, averaged over each edge's carriers at 300 K", "program": "The DFT code and BoltzTraP2 26.3.1"}, "notes": ["A carrier's mass is the harmonic mean over directions.", "The distance to the next band is the least at one k-point, among the states within 0.1 eV of the edge.", "The masses are averaged over magnetic domains.", "The moments are held in their order, which a real crystal may have lost at 300 K. Another order, even of nearly the same energy, can halve or double a heavy mass.", "The remaining notes are on the crystal's structure and ground state.", "Nearly all the compounds of Po from which the hull is built are copies of like elements' compounds, so a missing competing phase is likelier than usual.", "r²SCAN can choose the wrong magnetic order, or give one to a crystal that really has none."], "caution": "Some of these results are doubtful; see the notes after them.", "values": {"electron_mass_mₑ": 1.2, "electron_masses_by_direction_mₑ": {"in the ab plane": 0.92, "along c": 2.5}, "electron_density_of_states_mass_mₑ": 1.2, "effective_density_of_conduction_states_at_300_K_per_cm3": 3.1e+19, "distance_to_the_next_conduction_band_of_its_spin_eV": 0.61, "hole_mass_mₑ": 20, "hole_masses_by_direction_mₑ": {"in the ab plane": 22, "along c": 17}, "hole_density_of_states_mass_mₑ": 17, "effective_density_of_valence_states_at_300_K_per_cm3": 1.7e+21, "distance_to_the_next_valence_band_of_its_spin_eV": 0.02}, "structure": {"cell": {"a": 5.254, "c": 5.813}, "sites": [["Ba", "1a", 0, 0, 0], ["Mn", "1d", "1/3", "2/3", 0.5], ["Po", "1f", "2/3", "1/3", 0.5], ["O", "6l", 0.0211, 0.3944, 0.6916]], "relaxed_in": "r²SCAN", "starting_structure": "a guess, made by putting other elements into another crystal's structure, with its cell estimated from like compounds, by learned potentials and a fit to DFT's volumes"}, "ground_state": {"method": "r²SCAN", "program": "dft", "energy_above_hull_meV_per_atom": 47, "magnetic_order": "antiferromagnetic"}, "notes_on_the_results": {"notes": ["The gap of these bands, 1.70 eV, is well under HSE06's, 3.04, but HSE06 can overstate the gaps of such compounds, so either may be the nearer.", "The magnetic cell is twice as large as the crystal's primitive cell. That folds the bands, so the next band can be the same one, brought from another wavevector.", "The remaining notes are on the crystal's structure and ground state.", "A non-collinear magnetic order, of which none was calculated, is likely to be lower.", "Without a U, the gap in r²SCAN of a compound with moments on an open d shell can be several times too narrow."], "on_the_method": {"known_error": "We have no test on magnets or on bands as narrow as its holes', whose masses depend strongly on the functional, and whose real carriers often hop as small polarons."}}, "run_times": {"this_property": ["r²SCAN single point with band energies, 6 runs (18 atoms, 192 k-points, spin-polarised): from 43 s (bands at 128 k-points) to 3.9 min (bands at 320 k-points) on 16 vCPUs, summing to 11 min.", "BoltzTraP2, band interpolation and Boltzmann transport (18 atoms, 12 bands, 399 irreducible k-points): 11 s on 4 vCPUs (Intel Xeon).", "Together these used 3.0 vCPU-hours."]}}